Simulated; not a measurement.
{"series": "Adsorption of the halogens on hydroxylated monoclinic HfO₂(-111), with 2.3 terminal OH and 2.3 bridging OH per nm²", "what_changes": "the halogen", "about": "These values are gathered from the members' own records, and the series may have further members that aren't given here. A pair of members is compared in the methods that have both. The methods disagree on it if two put it in opposite orders, each by more than any stated margin, and it's otherwise too close to tell if one is within that margin. Signs are counted likewise. A percentage is null where the mean size is within the margin. Agreement between methods doesn't show that they're right.", "quantities": [{"quantity": "adsorption energy, in eV", "methods_and_checks": ["Plane-wave PAW DFT, with one adsorbate in a periodic slab's cell. A learned potential proposed the poses, r²SCAN+rVV10 relaxed the best, and the other functionals took its lowest structure, which they relaxed again on metals and left as it was elsewhere, so another form may be lower in them. Each value is for the lowest structure found in which the adsorbate stays whole, counted from the clean slab and the free adsorbate, and is negative for binding. A member that reacted in every start, or in effect in its lowest structure, is missing. Reactions weren't searched for and no barrier was calculated, so a member with no remark on a lower product may be only metastable too. Members can also differ in their cell, as each one's coverage shows, and unlike surfaces in their slab's thickness and in how fully they're ended."], "members": [{"member": "F2", "note": "0.8 per nm²; no bond to the surface; the search also met a lower product of a reaction, at -4.74 eV in r²SCAN+rVV10; its class is unchecked against measurements", "r²SCAN+rVV10": -0.25, "rev-vdW-DF2": -0.25, "RPBE-D3": -0.15, "HSE06-D3": 0.01, "ωB97M-V": 0.02}, {"member": "Cl2", "note": "0.8 per nm²; Cl bonded to the surface's Hf at 3.08 Å, hydrogen-bonded; its class is unchecked against measurements", "r²SCAN+rVV10": -0.76, "rev-vdW-DF2": -0.68, "RPBE-D3": -0.58, "HSE06-D3": -0.65, "ωB97M-V": -0.52}, {"member": "Br2", "note": "0.8 per nm²; Br bonded to the surface's Hf at 3.20 Å, hydrogen-bonded; its class is unchecked against measurements", "r²SCAN+rVV10": -0.93, "rev-vdW-DF2": -0.83, "RPBE-D3": -0.77, "HSE06-D3": -0.92, "ωB97M-V": -0.71}], "agreement": {"margin": 0.05, "all methods": {"on_each_member's_sign": {"agree": 2, "disagree": 0, "too_close_to_tell": 1}, "on_each_pair's_order": {"agree": 3, "disagree": 0}}, "rev-vdW-DF2 against r²SCAN+rVV10": {"on_each_member's_sign": {"agree": 3, "disagree": 0}, "on_each_pair's_order": {"agree": 3, "disagree": 0}, "mean_difference": 0.06, "mean_absolute_difference_as_percent_of_the_mean_size": 9.3, "mean_absolute_difference_in_changes_between_members_as_percent_of_their_mean_size": 14.7}, "RPBE-D3 against r²SCAN+rVV10": {"on_each_member's_sign": {"agree": 3, "disagree": 0}, "on_each_pair's_order": {"agree": 3, "disagree": 0}, "mean_difference": 0.147, "mean_absolute_difference_as_percent_of_the_mean_size": 22.7, "mean_absolute_difference_in_changes_between_members_as_percent_of_their_mean_size": 11.8}, "HSE06-D3 against r²SCAN+rVV10": {"on_each_member's_sign": {"agree": 2, "disagree": 0, "too_close_to_tell": 1}, "on_each_pair's_order": {"agree": 3, "disagree": 0}, "mean_difference": 0.127, "mean_absolute_difference_as_percent_of_the_mean_size": 19.6, "mean_absolute_difference_in_changes_between_members_as_percent_of_their_mean_size": 36.8}, "ωB97M-V against r²SCAN+rVV10": {"on_each_member's_sign": {"agree": 2, "disagree": 0, "too_close_to_tell": 1}, "on_each_pair's_order": {"agree": 3, "disagree": 0}, "mean_difference": 0.243, "mean_absolute_difference_as_percent_of_the_mean_size": 37.6, "mean_absolute_difference_in_changes_between_members_as_percent_of_their_mean_size": 7.4}}}]}